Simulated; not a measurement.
{"series": "Selective deposition: HfCl₄ [hafnium tetrachloride] on a layer of Hhfac [hexafluoroacetylacetone (enol)] on each surface", "what_changes": "the surface", "about": "These values are gathered from the members' own records, and the series may have further members that aren't given here. A pair of members is compared in the methods that have both. The methods disagree on it if two put it in opposite orders, each by more than any stated margin, and it's otherwise too close to tell if one is within that margin. Signs are counted likewise. A percentage is null where the mean size is within the margin. Agreement between methods doesn't show that they're right.", "quantities": [{"quantity": "the whole precursor's adsorption energy on the full layer, in eV", "methods_and_checks": ["Plane-wave PAW DFT on slabs in the DFT code. Learned potentials proposed the structures, r²SCAN+rVV10 converged them, and any other method is a single point on those. Energies have no zero-point terms. Each member has the fastest of its searched reactions, by transition-state theory at 250 °C and 10 Pa, so the sort can change along the series. A product can fall back until its by-product leaves, or until a further step uses it up, which is assumed to take a second. An H atom that splits off an arriving molecule on a metal is assumed not to return. The layer is one packing in a small periodic cell, on an ideal slab, and a missing molecule repeats in every cell. A real layer has a range of gaps, and boundaries and dirt, and can spread aside to make room. A co-reactant can also change it, as by hydrolysing a silane's remaining ligands. So these numbers don't say whether a real film grows. No barrier in a layer has been checked against a measurement. Forty cases on layers were searched again, from another seed and with twice the effort. In r²SCAN+rVV10, 76 bound states moved by 0.06 eV on average (5% of the binding), and three were lower by 0.2 to 0.9 eV. 126 reactions' tops moved by 0.15 eV (13% of their mean distance from the gas's level): 12 were lower by 0.2 to 1.3 eV, and 14 higher by 0.2 to 1.0. So the fastest rate at 250 °C moved over a hundredfold on 17 of 75 faces. Both searches share their potentials and their rules for sites, and can miss the same path. These are calculated steps on ideal slabs, and no forecast of whether or where a film grows, even where the methods agree. A rule that we built on such steps called 22 of 50 published cases of selective deposition rightly (44%), where always saying “no selectivity” gets 25."], "members": [{"member": "amorphous HfO₂ with 6.7 OH per nm²", "r²SCAN+rVV10": -0.48, "rev-vdW-DF2": -0.3, "optB88-vdW": -0.57, "HSE06-D3(BJ)": -0.44, "ωB97M-V": -0.48}, {"member": "amorphous Si₃N₄ with 4.3 NH₂ and 4.3 NH per nm²", "r²SCAN+rVV10": -0.9, "rev-vdW-DF2": -0.54, "optB88-vdW": -0.83, "HSE06-D3(BJ)": -0.83}, {"member": "bare Cu(111)", "r²SCAN+rVV10": -0.45, "rev-vdW-DF2": -0.31, "optB88-vdW": -0.51}, {"member": "bare Ru(0001)", "r²SCAN+rVV10": -0.42, "rev-vdW-DF2": -0.31, "optB88-vdW": -0.49}, {"member": "bare W(110)", "r²SCAN+rVV10": -0.75, "rev-vdW-DF2": -0.48, "optB88-vdW": -0.71}], "agreement": {"margin": 0.1, "all methods": {"on_each_member's_sign": {"agree": 5, "disagree": 0}, "on_each_pair's_order": {"agree": 6, "disagree": 0, "too_close_to_tell": 4}}, "rev-vdW-DF2 against r²SCAN+rVV10": {"on_each_member's_sign": {"agree": 5, "disagree": 0}, "on_each_pair's_order": {"agree": 6, "disagree": 0, "too_close_to_tell": 4}, "mean_difference": 0.212, "mean_absolute_difference_as_percent_of_the_mean_size": 35.3, "mean_absolute_difference_in_changes_between_members_as_percent_of_their_mean_size": 50.0}, "optB88-vdW against r²SCAN+rVV10": {"on_each_member's_sign": {"agree": 5, "disagree": 0}, "on_each_pair's_order": {"agree": 7, "disagree": 0, "too_close_to_tell": 3}, "mean_difference": -0.022, "mean_absolute_difference_as_percent_of_the_mean_size": 11.0, "mean_absolute_difference_in_changes_between_members_as_percent_of_their_mean_size": 34.1}, "HSE06-D3(BJ) against r²SCAN+rVV10": {"on_each_member's_sign": {"agree": 2, "disagree": 0}, "on_each_pair's_order": {"agree": 1, "disagree": 0}, "mean_difference": 0.055, "mean_absolute_difference_as_percent_of_the_mean_size": 8.0, "mean_absolute_difference_in_changes_between_members_as_percent_of_their_mean_size": 7.1}}}, {"quantity": "the energy of the fastest reaction's top on the full layer, from the reactants, in eV", "methods_and_checks": ["Plane-wave PAW DFT on slabs in the DFT code. Learned potentials proposed the structures, r²SCAN+rVV10 converged them, and any other method is a single point on those. Energies have no zero-point terms. Each member has the fastest of its searched reactions, by transition-state theory at 250 °C and 10 Pa, so the sort can change along the series. A product can fall back until its by-product leaves, or until a further step uses it up, which is assumed to take a second. An H atom that splits off an arriving molecule on a metal is assumed not to return. The layer is one packing in a small periodic cell, on an ideal slab, and a missing molecule repeats in every cell. A real layer has a range of gaps, and boundaries and dirt, and can spread aside to make room. A co-reactant can also change it, as by hydrolysing a silane's remaining ligands. So these numbers don't say whether a real film grows. No barrier in a layer has been checked against a measurement. Forty cases on layers were searched again, from another seed and with twice the effort. In r²SCAN+rVV10, 76 bound states moved by 0.06 eV on average (5% of the binding), and three were lower by 0.2 to 0.9 eV. 126 reactions' tops moved by 0.15 eV (13% of their mean distance from the gas's level): 12 were lower by 0.2 to 1.3 eV, and 14 higher by 0.2 to 1.0. So the fastest rate at 250 °C moved over a hundredfold on 17 of 75 faces. Both searches share their potentials and their rules for sites, and can miss the same path. These are calculated steps on ideal slabs, and no forecast of whether or where a film grows, even where the methods agree. A rule that we built on such steps called 22 of 50 published cases of selective deposition rightly (44%), where always saying “no selectivity” gets 25."], "members": [{"member": "amorphous HfO₂ with 6.7 OH per nm²", "note": "O–H* + HfCl₄ → O–HfCl₃* + HCl. Its top is a constrained structure, and no saddle. Somewhere on its path other bonds changed too, or an inhibitor was pushed up.", "r²SCAN+rVV10": -0.1, "rev-vdW-DF2": 0.4, "optB88-vdW": 0.11, "HSE06-D3(BJ)": -0.12, "ωB97M-V": -0.21}, {"member": "amorphous Si₃N₄ with 4.3 NH₂ and 4.3 NH per nm²", "note": "N–H* + HfCl₄ → N–HfCl₃* + HCl.", "r²SCAN+rVV10": 0.83, "rev-vdW-DF2": 1.07, "optB88-vdW": 0.83, "HSE06-D3(BJ)": 0.93}, {"member": "bare Cu(111)", "note": "[C₅HF₆O₂]* + HfCl₄ → Cl* + [C₅HF₆O₂]HfCl₃*, where the inhibitor's group is in square brackets. Its top is a constrained structure, and no saddle. Its product has no bond to the surface, and may desorb.", "r²SCAN+rVV10": 0.14, "rev-vdW-DF2": 0.35, "optB88-vdW": 0.08}, {"member": "bare Ru(0001)", "note": "HfCl₄ → HfCl₃* + Cl*. Its top is a constrained structure, and no saddle. Somewhere on its path inhibitors have moved across the face, with no barrier calculated for that.", "r²SCAN+rVV10": 0.05, "rev-vdW-DF2": 0.34, "optB88-vdW": 0.14}, {"member": "bare W(110)", "note": "HfCl₄ → HfCl₃* + Cl*.", "r²SCAN+rVV10": -1.56, "rev-vdW-DF2": -1.15, "optB88-vdW": -1.14}], "agreement": {"margin": 0.1, "all methods": {"on_each_member's_sign": {"agree": 2, "disagree": 1, "too_close_to_tell": 2}, "on_each_pair's_order": {"agree": 7, "disagree": 0, "too_close_to_tell": 3}}, "rev-vdW-DF2 against r²SCAN+rVV10": {"on_each_member's_sign": {"agree": 3, "disagree": 0, "too_close_to_tell": 2}, "on_each_pair's_order": {"agree": 7, "disagree": 0, "too_close_to_tell": 3}, "mean_difference": 0.33, "mean_absolute_difference_as_percent_of_the_mean_size": 61.6, "mean_absolute_difference_in_changes_between_members_as_percent_of_their_mean_size": 14.9}, "optB88-vdW against r²SCAN+rVV10": {"on_each_member's_sign": {"agree": 2, "disagree": 0, "too_close_to_tell": 3}, "on_each_pair's_order": {"agree": 7, "disagree": 0, "too_close_to_tell": 3}, "mean_difference": 0.132, "mean_absolute_difference_as_percent_of_the_mean_size": 29.1, "mean_absolute_difference_in_changes_between_members_as_percent_of_their_mean_size": 23.3}, "HSE06-D3(BJ) against r²SCAN+rVV10": {"on_each_member's_sign": {"agree": 1, "disagree": 0, "too_close_to_tell": 1}, "on_each_pair's_order": {"agree": 1, "disagree": 0}, "mean_difference": 0.04, "mean_absolute_difference_as_percent_of_the_mean_size": 12.9, "mean_absolute_difference_in_changes_between_members_as_percent_of_their_mean_size": 12.9}}}, {"quantity": "the whole precursor's adsorption energy on the layer with one molecule missing, in eV", "methods_and_checks": ["Plane-wave PAW DFT on slabs in the DFT code. Learned potentials proposed the structures, r²SCAN+rVV10 converged them, and any other method is a single point on those. Energies have no zero-point terms. Each member has the fastest of its searched reactions, by transition-state theory at 250 °C and 10 Pa, so the sort can change along the series. A product can fall back until its by-product leaves, or until a further step uses it up, which is assumed to take a second. An H atom that splits off an arriving molecule on a metal is assumed not to return. The layer is one packing in a small periodic cell, on an ideal slab, and a missing molecule repeats in every cell. A real layer has a range of gaps, and boundaries and dirt, and can spread aside to make room. A co-reactant can also change it, as by hydrolysing a silane's remaining ligands. So these numbers don't say whether a real film grows. No barrier in a layer has been checked against a measurement. Forty cases on layers were searched again, from another seed and with twice the effort. In r²SCAN+rVV10, 76 bound states moved by 0.06 eV on average (5% of the binding), and three were lower by 0.2 to 0.9 eV. 126 reactions' tops moved by 0.15 eV (13% of their mean distance from the gas's level): 12 were lower by 0.2 to 1.3 eV, and 14 higher by 0.2 to 1.0. So the fastest rate at 250 °C moved over a hundredfold on 17 of 75 faces. Both searches share their potentials and their rules for sites, and can miss the same path. These are calculated steps on ideal slabs, and no forecast of whether or where a film grows, even where the methods agree. A rule that we built on such steps called 22 of 50 published cases of selective deposition rightly (44%), where always saying “no selectivity” gets 25."], "members": [{"member": "amorphous HfO₂ with 6.7 OH per nm²", "r²SCAN+rVV10": -1.62, "rev-vdW-DF2": -1.07, "optB88-vdW": -1.42, "HSE06-D3(BJ)": -1.64, "ωB97M-V": -1.8}, {"member": "amorphous Si₃N₄ with 4.3 NH₂ and 4.3 NH per nm²", "r²SCAN+rVV10": -1.86, "rev-vdW-DF2": -1.54, "optB88-vdW": -1.82, "HSE06-D3(BJ)": -2.07, "ωB97M-V": -2.09}, {"member": "bare Cu(111)", "r²SCAN+rVV10": -1.24, "rev-vdW-DF2": -0.66, "optB88-vdW": -0.85}, {"member": "bare Ru(0001)", "r²SCAN+rVV10": -2.97, "rev-vdW-DF2": -2.42, "optB88-vdW": -2.39}, {"member": "bare W(110)", "r²SCAN+rVV10": -2.49, "rev-vdW-DF2": -2.04, "optB88-vdW": -2.05}], "agreement": {"margin": 0.1, "all methods": {"on_each_member's_sign": {"agree": 5, "disagree": 0}, "on_each_pair's_order": {"agree": 10, "disagree": 0}}, "rev-vdW-DF2 against r²SCAN+rVV10": {"on_each_member's_sign": {"agree": 5, "disagree": 0}, "on_each_pair's_order": {"agree": 10, "disagree": 0}, "mean_difference": 0.49, "mean_absolute_difference_as_percent_of_the_mean_size": 24.1, "mean_absolute_difference_in_changes_between_members_as_percent_of_their_mean_size": 14.3}, "optB88-vdW against r²SCAN+rVV10": {"on_each_member's_sign": {"agree": 5, "disagree": 0}, "on_each_pair's_order": {"agree": 10, "disagree": 0}, "mean_difference": 0.33, "mean_absolute_difference_as_percent_of_the_mean_size": 16.2, "mean_absolute_difference_in_changes_between_members_as_percent_of_their_mean_size": 30.5}, "HSE06-D3(BJ) against r²SCAN+rVV10": {"on_each_member's_sign": {"agree": 2, "disagree": 0}, "on_each_pair's_order": {"agree": 1, "disagree": 0}, "mean_difference": -0.115, "mean_absolute_difference_as_percent_of_the_mean_size": 6.6, "mean_absolute_difference_in_changes_between_members_as_percent_of_their_mean_size": 79.2}, "ωB97M-V against r²SCAN+rVV10": {"on_each_member's_sign": {"agree": 2, "disagree": 0}, "on_each_pair's_order": {"agree": 1, "disagree": 0}, "mean_difference": -0.205, "mean_absolute_difference_as_percent_of_the_mean_size": 11.8, "mean_absolute_difference_in_changes_between_members_as_percent_of_their_mean_size": 20.8}}}, {"quantity": "the energy of the fastest reaction's top on the layer with one molecule missing, from the reactants, in eV", "methods_and_checks": ["Plane-wave PAW DFT on slabs in the DFT code. Learned potentials proposed the structures, r²SCAN+rVV10 converged them, and any other method is a single point on those. Energies have no zero-point terms. Each member has the fastest of its searched reactions, by transition-state theory at 250 °C and 10 Pa, so the sort can change along the series. A product can fall back until its by-product leaves, or until a further step uses it up, which is assumed to take a second. An H atom that splits off an arriving molecule on a metal is assumed not to return. The layer is one packing in a small periodic cell, on an ideal slab, and a missing molecule repeats in every cell. A real layer has a range of gaps, and boundaries and dirt, and can spread aside to make room. A co-reactant can also change it, as by hydrolysing a silane's remaining ligands. So these numbers don't say whether a real film grows. No barrier in a layer has been checked against a measurement. Forty cases on layers were searched again, from another seed and with twice the effort. In r²SCAN+rVV10, 76 bound states moved by 0.06 eV on average (5% of the binding), and three were lower by 0.2 to 0.9 eV. 126 reactions' tops moved by 0.15 eV (13% of their mean distance from the gas's level): 12 were lower by 0.2 to 1.3 eV, and 14 higher by 0.2 to 1.0. So the fastest rate at 250 °C moved over a hundredfold on 17 of 75 faces. Both searches share their potentials and their rules for sites, and can miss the same path. These are calculated steps on ideal slabs, and no forecast of whether or where a film grows, even where the methods agree. A rule that we built on such steps called 22 of 50 published cases of selective deposition rightly (44%), where always saying “no selectivity” gets 25."], "members": [{"member": "amorphous HfO₂ with 6.7 OH per nm²", "note": "O–H* + HfCl₄ → O–HfCl₃* + HCl.", "r²SCAN+rVV10": -0.84, "rev-vdW-DF2": -0.47, "optB88-vdW": -0.86, "HSE06-D3(BJ)": -0.75, "ωB97M-V": -0.99}, {"member": "amorphous Si₃N₄ with 4.3 NH₂ and 4.3 NH per nm²", "note": "N–H* + HfCl₄ → N–HfCl₃* + HCl.", "r²SCAN+rVV10": -0.48, "rev-vdW-DF2": -0.27, "optB88-vdW": -0.51, "HSE06-D3(BJ)": -0.77, "ωB97M-V": -0.74}, {"member": "bare Cu(111)", "note": "HfCl₄ → HfCl₃* + Cl*. Somewhere on its path inhibitors have moved across the face, with no barrier calculated for that.", "r²SCAN+rVV10": -1.02, "rev-vdW-DF2": -0.43, "optB88-vdW": -0.6}, {"member": "bare Ru(0001)", "note": "HfCl₄ → HfCl₃* + Cl*.", "r²SCAN+rVV10": -2.54, "rev-vdW-DF2": -2.05, "optB88-vdW": -2.03}, {"member": "bare W(110)", "note": "HfCl₄ → HfCl₃* + Cl*.", "r²SCAN+rVV10": -2.53, "rev-vdW-DF2": -2.12, "optB88-vdW": -2.11}], "agreement": {"margin": 0.1, "all methods": {"on_each_member's_sign": {"agree": 5, "disagree": 0}, "on_each_pair's_order": {"agree": 6, "disagree": 1, "too_close_to_tell": 3}}, "rev-vdW-DF2 against r²SCAN+rVV10": {"on_each_member's_sign": {"agree": 5, "disagree": 0}, "on_each_pair's_order": {"agree": 8, "disagree": 0, "too_close_to_tell": 2}, "mean_difference": 0.414, "mean_absolute_difference_as_percent_of_the_mean_size": 27.9, "mean_absolute_difference_in_changes_between_members_as_percent_of_their_mean_size": 15.1}, "optB88-vdW against r²SCAN+rVV10": {"on_each_member's_sign": {"agree": 5, "disagree": 0}, "on_each_pair's_order": {"agree": 7, "disagree": 1, "too_close_to_tell": 2}, "mean_difference": 0.26, "mean_absolute_difference_as_percent_of_the_mean_size": 18.9, "mean_absolute_difference_in_changes_between_members_as_percent_of_their_mean_size": 26.2}, "HSE06-D3(BJ) against r²SCAN+rVV10": {"on_each_member's_sign": {"agree": 2, "disagree": 0}, "on_each_pair's_order": {"agree": 0, "disagree": 0, "too_close_to_tell": 1}, "mean_difference": -0.1, "mean_absolute_difference_as_percent_of_the_mean_size": 28.8, "mean_absolute_difference_in_changes_between_members_as_percent_of_their_mean_size": 105.6}, "ωB97M-V against r²SCAN+rVV10": {"on_each_member's_sign": {"agree": 2, "disagree": 0}, "on_each_pair's_order": {"agree": 1, "disagree": 0}, "mean_difference": -0.205, "mean_absolute_difference_as_percent_of_the_mean_size": 31.1, "mean_absolute_difference_in_changes_between_members_as_percent_of_their_mean_size": 30.6}}}]}